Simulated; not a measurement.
{"property": "how strain changes a point defect's energies", "host": "wurtzite BeO", "formula": "BeO", "defect": "Li on a site of Be paired with an interstitial H", "symbol": "Li_Be–H_i", "method": "Plane-wave PAW DFT, in a supercell of 300 sites with one k-point at Γ, Gaussian smearing of 0.01 eV and no symmetry, at 0 K and without vibrations, dispersion or spin–orbit coupling. Each charge starts from its own lowest site, structure and spin, which a search of many sites, rebonded shapes and random moves had found in r²SCAN and HSE06, without strain and with an older build. HSE06 relaxed the atoms to 0.005 eV/Å without strain, and to 0.01 at each strain of the series. DD-r²SCAN, r²SCAN and HSEsol each moved the atoms again, without strain. Each method has its own lattice and elastic constants, and its cutoff's middle is 510 eV in HSE06, 570 eV in DD-r²SCAN, 570 eV in r²SCAN and 570 eV in HSEsol. DD-r²SCAN is a dielectric-dependent global hybrid on r²SCAN, whose 33.8% of exact exchange is the inverse of r²SCAN's optical permittivity. G₀W₀ gives only the slope of the host's gap, on r²SCAN's orbitals and lattice and among 6×6×4 k-points. Each relaxed cell was searched for lower electronic states, with an open shell's net spin held. A strained one starts from the unstrained structure and magnetic order, so another form may come lower under strain. Dipoles come from the stress less the perfect supercell's, averaged over the defect's own symmetry. Charged formation energies have Kumagai and Oba's correction, with r²SCAN's static permittivity and its slope in the strain. Their dipoles take the band edge's own slope, in place of the program's estimated offset.", "known_error": "Against measurements, and as a share of their mean size, HSE06 missed the volumes of 12 dopants in Si, Ge, GaAs and diamond by 20% on average, the pressure shifts of 16 levels in Si, Ge, GaAs and InP by 19%, and the traceless dipoles of 6 defects in Si and diamond by 26%, with every clear sign right. Most of those levels' shifts are largely the band's own. No other host was checked, and so no oxide or nitride.", "definitions": "Strain and stress are positive in tension. The conventional cell's a lies along x and its b in the plane of x and y, and tensors are listed as xx, yy, zz, yz, xz and xy. The elastic dipole is minus the formation energy's slope in the strain, with the atoms' chemical potentials fixed. The relaxation volume is that energy's slope in the pressure, where 1 Å³ is 6.24 meV/GPa. It's the crystal's change of volume at a fixed number of sites. An atom's listed neighbours are only its nearest, and may leave out bonds that are over about a tenth longer. A charged defect's values depend on where its electrons go, and have the Fermi level tied to the valence band's top unless they name the conduction band. Where a strain splits either edge, dipoles and slopes take its mean, while the series takes the highest valence state and the lowest conduction one. Under biaxial strain the crystal is a film on the named plane with a free face, and under uniaxial stress a bar along the named direction with free sides, both by linear elasticity. Planes or directions that are alike in HSE06 are listed apart where another method tells them apart. They may be alike only by chance. Otherwise that method's state has less symmetry, or a slight distortion was averaged away in HSE06, and then which of them is singled out is arbitrary. Slopes are for the printed orientation under each equivalent plane or direction. The series takes at each sign the one that lowers the energy most, as if the defect could turn. Each charge is oriented and turned by itself, so the difference of two charges' printed slopes needn't be a level's. The values hold only for the printed form and its copies under the host's symmetry. Any form on an unlike site or along an unlike bond (basal instead of along c, or the reverse) wasn't strained, though it can lie close in energy and have slopes of the other sign.", "notes": ["At the charge -2: In the search this pair lay above its separated parts at every Fermi level, so it isn't bound, and would last only while they can't move.", "r²SCAN has no value for the charge +1, since its spin was shared out differently."], "host_crystal": {"space_group": "P6_3mc", "a_b_c_Å": {"HSE06": [2.684, 2.684, 4.357], "DD-r²SCAN": [2.669, 2.669, 4.333], "r²SCAN": [2.691, 2.691, 4.371], "HSEsol": [2.672, 2.672, 4.336]}, "volume_per_atom_Å3": {"HSE06": 6.8, "DD-r²SCAN": 6.68, "r²SCAN": 6.85, "HSEsol": 6.7}, "bulk_modulus_GPa": {"HSE06": 228, "DD-r²SCAN": 240, "r²SCAN": 225, "HSEsol": 234}, "elastic_constants_in_HSE06_GPa": {"C11": 464, "C12": 128, "C13": 91, "C33": 503, "C44": 150, "C66": 168}, "band_gap_eV": {"HSE06": 9.65, "DD-r²SCAN": 12.01, "r²SCAN": 8.56, "HSEsol": 9.7}, "gap_under_pressure_meV_per_GPa": {"HSE06": 50.0, "DD-r²SCAN": 50.8, "r²SCAN": 49.3, "HSEsol": 49.5, "G₀W₀": 54.0}, "dipole_to_add_per_unit_charge_for_the_conduction_band_in_HSE06_eV": [12.8, 12.8, 8.6, 0.0, 0.0, 0.0]}, "states": [{"charge": 1, "net_spin_μB": 1, "structure_in_HSE06": {"point_group_within_0.04_Å": "1", "in_words": "One H lies between the sites, with 1 O at 0.97 Å. One Li lies between the sites, with 2 O at 1.72 to 1.79 Å, 3 O at 1.96 to 2.10 Å, 2 Be at 2.00 to 2.06 Å, 1 H at 2.02 Å and 2 Be at 2.23 to 2.26 Å. A site of Be, which in the perfect crystal has 4 neighbours at a mean 1.64 Å, is empty, with 4 O at 1.73 to 1.90 Å from its middle. The largest moments, in μB, are 0.70 on O.", "nearest_atoms_Å": ["H -0.81 0.34 -0.33", "Li 0.89 -0.46 0.42", "O -1.50 0.93 -0.66", "O -0.09 0.14 1.70", "O -0.05 -1.54 -0.66", "O 1.48 1.02 -0.71", "Be 1.25 -2.34 -0.15", "Be 2.80 0.08 -0.09", "O 1.25 -2.19 1.52", "O 2.58 0.11 1.52", "Be -0.13 -1.43 2.15", "Be 1.23 0.93 2.17"]}, "Bader_charges_and_volumes_in_HSE06": "H +0.61 e and 1.5 Å³; Li +0.87 e and 2.3 Å³; the perfect host's Be +1.75 e and 1.4 Å³; the perfect host's O -1.75 e and 12.2 Å³", "elastic_dipole_eV": {"HSE06": [7.2, 7.5, 15.4, 1.1, -1.9, -0.3], "DD-r²SCAN": [7.4, 8.3, 15.8, 1.1, -1.9, 0.0], "HSEsol": [6.8, 6.7, 15.5, 1.2, -2.0, -0.3]}, "relaxation_volume_Å3": {"HSE06": 7.1, "DD-r²SCAN": 7.0, "HSEsol": 6.6}, "relaxation_volume_with_the_Fermi_level_at_the_conduction_band_Å3": {"HSE06": 15.1, "DD-r²SCAN": 15.1, "HSEsol": 14.5}, "slopes_of_the_formation_energy": {"meV_per_%_of_biaxial_strain": {"(0 0 1)": {"HSE06": -92, "DD-r²SCAN": -101, "HSEsol": -77}}, "meV_per_%_of_strain_under_uniaxial_stress": {"[1 0 0]": {"HSE06": -33, "DD-r²SCAN": -32, "HSEsol": -30}, "[1 1 0]": {"HSE06": -32, "DD-r²SCAN": -40, "HSEsol": -25}, "[0 1 0]": {"HSE06": -39, "DD-r²SCAN": -41, "HSEsol": -32}}}}, {"charge": 0, "net_spin_μB": 0, "structure_in_HSE06": {"point_group_within_0.1_Å": "m", "in_words": "One Li lies between the sites, with 1 H at 1.69 Å, 4 O at 1.72 to 1.87 Å and 3 Be at 2.15 to 2.18 Å. One H lies between the sites, with 1 O at 0.96 Å. A site of Be, which in the perfect crystal has 4 neighbours at a mean 1.64 Å, is empty, with 4 O at 1.76 to 1.83 Å from its middle.", "nearest_atoms_Å": ["Li 0.11 -0.06 -0.81", "H -0.17 0.10 0.84", "O 0.03 -0.02 1.77", "O 1.56 0.83 -0.62", "O 0.06 -1.77 -0.62", "O -1.39 0.80 -0.58", "O 0.07 -0.04 -2.68", "Be 1.49 0.79 -2.23", "Be 0.06 -1.69 -2.23", "Be -1.34 0.78 -2.21"]}, "Bader_charges_and_volumes_in_HSE06": "Li +0.85 e and 2.2 Å³; H +0.59 e and 1.5 Å³", "elastic_dipole_eV": {"HSE06": [10.5, 10.8, 8.3, 0.8, -1.4, 0.3], "DD-r²SCAN": [10.7, 11.0, 8.5, 0.7, -1.2, 0.2], "r²SCAN": [10.3, 10.6, 8.1, 0.7, -1.2, 0.3], "HSEsol": [10.2, 10.7, 7.6, 1.1, -1.9, 0.4]}, "relaxation_volume_Å3": {"HSE06": 6.9, "DD-r²SCAN": 6.7, "r²SCAN": 6.9, "HSEsol": 6.5}, "slopes_of_the_formation_energy": {"meV_per_%_of_biaxial_strain": {"(0 0 1)": {"HSE06": -183, "DD-r²SCAN": -186, "r²SCAN": -181, "HSEsol": -181}}, "meV_per_%_of_strain_under_uniaxial_stress": {"[1 0 0], [0 1 0]": {"HSE06": -66, "DD-r²SCAN": -68, "r²SCAN": -66, "HSEsol": -65}, "[1 1 0]": {"HSE06": -73, "DD-r²SCAN": -74, "r²SCAN": -72, "HSEsol": -73}}}}, {"charge": -2, "net_spin_μB": 0, "structure_in_HSE06": {"point_group_within_0.1_Å": "m", "in_words": "One Li has 4 O at 1.82 to 1.83 Å, and lies on a site of Be, which in the perfect crystal has 4 neighbours at a mean 1.64 Å. One H lies between the sites, with 3 Be at 1.42 to 1.43 Å.", "nearest_atoms_Å": ["Li -0.65 -0.38 0.79", "H 0.65 0.38 -0.79", "Be 1.80 1.04 -1.29", "Be 0.68 -0.97 -1.27", "Be -0.50 1.07 -1.27", "O 0.84 -1.30 0.30", "O -2.15 -1.24 0.22", "O -0.71 1.38 0.30", "O -0.67 -0.39 2.62"]}, "Bader_charges_and_volumes_in_HSE06": "Li +0.87 e and 2.4 Å³; H -0.82 e and 4.5 Å³", "elastic_dipole_eV": {"HSE06": [21.9, 22.4, 10.1, 0.5, 0.9, -0.4], "DD-r²SCAN": [22.4, 22.9, 10.5, 0.5, 0.9, -0.5], "r²SCAN": [21.5, 22.1, 9.3, 0.5, 0.9, -0.5], "HSEsol": [21.8, 22.4, 9.1, 0.5, 0.9, -0.5]}, "relaxation_volume_Å3": {"HSE06": 12.7, "DD-r²SCAN": 12.4, "r²SCAN": 12.6, "HSEsol": 12.2}, "relaxation_volume_with_the_Fermi_level_at_the_conduction_band_Å3": {"HSE06": -3.3, "DD-r²SCAN": -3.9, "r²SCAN": -3.2, "HSEsol": -3.7}, "slopes_of_the_formation_energy": {"meV_per_%_of_biaxial_strain": {"(0 0 1)": {"HSE06": -406, "DD-r²SCAN": -416, "r²SCAN": -404, "HSEsol": -408}}, "meV_per_%_of_strain_under_uniaxial_stress": {"[1 0 0], [1 1 0]": {"HSE06": -149, "DD-r²SCAN": -153, "r²SCAN": -149, "HSEsol": -149}, "[0 1 0]": {"HSE06": -159, "DD-r²SCAN": -164, "r²SCAN": -159, "HSEsol": -159}}}}], "levels": [{"transition": "(+1/0)", "above_the_valence_band_eV": {"HSE06": 0.14, "DD-r²SCAN": 1.27, "HSEsol": 0.09}, "growth_of_its_distance_from_the_valence_band_meV_per_GPa": {"HSE06": -1, "DD-r²SCAN": -2, "HSEsol": 0}, "growth_of_its_distance_from_the_conduction_band_meV_per_GPa": {"HSE06": 51, "DD-r²SCAN": 53, "HSEsol": 50}}, {"transition": "(0/-2)", "above_the_valence_band_eV": {"HSE06": 6.33, "DD-r²SCAN": 7.62, "r²SCAN": 5.49, "HSEsol": 6.4}, "growth_of_its_distance_from_the_valence_band_meV_per_GPa": {"HSE06": 18, "DD-r²SCAN": 18, "r²SCAN": 18, "HSEsol": 18}, "growth_of_its_distance_from_the_conduction_band_meV_per_GPa": {"HSE06": 32, "DD-r²SCAN": 33, "r²SCAN": 32, "HSEsol": 32}}], "agreement_of_the_methods": "Each of the defect's volumes and slopes has 3 to 4 methods. Of the 18 that aren't close to zero, they agree on every sign, and their range is a median 5% of the largest size. They agree on the order of the charges' volumes.", "series_in_HSE06": {"hydrostatic_pressure": {"volume_change_%": [-1.5, 0.0, 1.5], "pressure_GPa": [3.52, 0.0, -3.31], "band_gap_eV": [9.822, 9.65, 9.482], "charge_+1": {"change_in_formation_energy_meV": [148, 0, -152], "the_same_at_the_conduction_band_meV": [321, 0, -320], "mean_distance_from_H_to_its_1_nearest_O_Å": [0.968, 0.968, 0.967], "mean_distance_from_Li_to_its_2_nearest_O_Å": [1.748, 1.756, 1.764]}, "charge_0": {"change_in_formation_energy_meV": [148, 0, -149], "mean_distance_from_Li_to_its_1_nearest_H_Å": [1.672, 1.685, 1.697], "mean_distance_from_H_to_its_1_nearest_O_Å": [0.962, 0.96, 0.956]}, "charge_-2": {"change_in_formation_energy_meV": [273, 0, -270], "mean_distance_from_Li_to_its_4_nearest_O_Å": [1.809, 1.821, 1.834], "mean_distance_from_H_to_its_3_nearest_Be_Å": [1.419, 1.423, 1.427]}, "(+1/0)_above_the_valence_band_eV": [0.136, 0.14], "(0/-2)_above_the_valence_band_eV": [6.396, 6.272]}, "biaxial_strain_on_(0 0 1)": {"strain_%": [-2.0, -1.0, 0.0, 1.0, 2.0], "stress_GPa": [-12.24, -5.85, 0.0, 5.35, 10.21], "volume_change_per_unit_strain": 1.64, "band_gap_eV": [9.956, 9.838, 9.65, 9.426, 9.205], "rise_of_the_valence_top_beyond_its_mean_slope_meV": [127, 33, 0, -5, -15], "charge_+1": {"change_in_formation_energy_meV": [265, 113, 0, -106, -237], "the_same_at_the_conduction_band_meV": [571, 301, 0, -330, -682], "mean_distance_from_H_to_its_1_nearest_O_Å": [0.973, 0.97, 0.968, 0.967, 0.968], "mean_distance_from_Li_to_its_2_nearest_O_Å": [1.739, 1.747, 1.756, 1.763, 1.771]}, "charge_0": {"change_in_formation_energy_meV": [366, 183, 0, -182, -362], "mean_distance_from_Li_to_its_1_nearest_H_Å": [1.693, 1.687, 1.685, 1.682, 1.679], "mean_distance_from_H_to_its_1_nearest_O_Å": [0.955, 0.956, 0.96, 0.961, 0.964]}, "charge_-2": {"change_in_formation_energy_meV": [542, 338, 0, -404, -807], "mean_distance_from_Li_to_its_4_nearest_O_Å": [1.79, 1.805, 1.821, 1.838, 1.855], "mean_distance_from_H_to_its_3_nearest_Be_Å": [1.409, 1.416, 1.423, 1.429, 1.434]}}, "uniaxial_stress_along_[1 0 0]_unless_another_is_named": {"strain_%": [-1.0, 0.0, 1.0], "stress_GPa": [-4.33, 0.0, 4.08], "volume_change_per_unit_strain": 0.62, "band_gap_eV": [9.714, 9.65, 9.565], "rise_of_the_valence_top_beyond_its_mean_slope_meV": [18, 0, -1], "charge_+1": {"direction": ["[1 1 0]", null, "[0 1 0]"], "change_in_formation_energy_meV": [42, 0, -45], "the_same_at_the_conduction_band_meV": [106, 0, -130], "mean_distance_from_H_to_its_1_nearest_O_Å": [0.968, 0.968, 0.967], "mean_distance_from_Li_to_its_2_nearest_O_Å": [1.751, 1.756, 1.755]}, "charge_0": {"direction": ["[1 0 0]", null, "[1 1 0]"], "change_in_formation_energy_meV": [65, 0, -74], "mean_distance_from_Li_to_its_1_nearest_H_Å": [1.686, 1.685, 1.685], "mean_distance_from_H_to_its_1_nearest_O_Å": [0.959, 0.96, 0.962]}, "charge_-2": {"direction": ["[1 0 0]", null, "[0 1 0]"], "change_in_formation_energy_meV": [112, 0, -158], "mean_distance_from_Li_to_its_4_nearest_O_Å": [1.816, 1.821, 1.828], "mean_distance_from_H_to_its_3_nearest_Be_Å": [1.421, 1.423, 1.427]}}}, "run_times": ["HSE06 relaxation and search for lower states of the perfect supercell, in the DFT code (300 atoms): 28 s on one H200.", "HSE06 relaxation and search for lower states, in the DFT code, 3 runs (301 atoms): 29 to 38 s each on one H100.", "HSE06 relaxations and searches for lower states under strain of the perfect supercell, in the DFT code, 5 runs (300 atoms): 34 to 61 s each on one H200.", "HSE06 relaxations and searches for lower states under strain, in the DFT code, 3 runs (301 atoms): 145 to 170 s each on one H100.", "DD-r²SCAN relaxation and search for lower states of the perfect supercell, in the DFT code (300 atoms): 45 s on one H200.", "DD-r²SCAN relaxation and search for lower states, in the DFT code, 3 runs (301 atoms): 36 to 45 s each on one H100.", "r²SCAN relaxation and search for lower states of the perfect supercell, in the DFT code (300 atoms): 181 s on 8 vCPUs (AMD EPYC).", "r²SCAN relaxation and search for lower states, in the DFT code, 3 runs (301 atoms): 128 to 338 s each on 8 vCPUs (AMD EPYC 9755).", "HSEsol relaxation and search for lower states of the perfect supercell, in the DFT code (300 atoms): 61 s on one H200.", "HSEsol relaxation and search for lower states, in the DFT code, 3 runs (301 atoms): 37 to 52 s each on one H100."]}